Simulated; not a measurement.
{"property": "segregation of a dopant, solute or vacancy to a planar fault", "host": "Ru", "host_structure": "hcp", "fault": "top of the slip by 1/3[1 -1 0 0] on (0 0 0 1)", "guest": "Co on a site of Ru", "series": ["Guests on sites of Ru at the top of the slip by 1/3[1 -1 0 0] on (0 0 0 1) in hcp Ru"], "definition": "A segregation energy is that of the cell with the guest at a site, less that with it at the reference, 9.7 Å from the fault's middle. A negative one means that the fault binds the guest. The crystal has slipped by 0.56 of the vector, where its energy is highest, so a negative one lowers the barrier to slip.", "method": "r²SCAN, with plane waves and PAW, in a fixed periodic cell of 120 sites, in which the faults lie 21 Å apart and the guest 9.4 Å from its images. The learned potential PET-MAD, which knows no charge, relaxed 15 starts, with the guest or its neighbours pushed off each site. r²SCAN relaxed every atom, from each ideal site, keeping each start's symmetry, with each atomic plane's centre held sideways. The plane waves faded out smoothly about a cutoff of 510 eV, with Gaussian smearing of 0.2 eV, and energies are taken to zero width. It was relaxed on 4×4×1 k-points, and its energy is on 7×7×2. The DFT code's search for lower electronic states ran on each final structure, on the coarser mesh, and included magnetic ones. PBEsol and RPBE repeated the main sites as single points on r²SCAN's structures, at 390 and 390 eV. The structures were scaled by 0.996 for PBEsol and 1.011 for RPBE, which brings the pure host to that functional's own volume. There is no spin–orbit coupling, and no vibration or temperature. Neighbours are listed out to 3.22 Å, or to 1.22 times the nearest one's distance if that is more.", "known_errors": "These segregation energies haven't been checked against measurements. Wider or longer cells, or denser k-meshes, moved the energies of ten substitutional solutes in nonmagnetic elemental metals by 0.005 eV (5%) on average, and at most by 0.02. Larger cells weren't tried in compounds. A search with three times the starts and no symmetry changed one of 13 cases drawn at random, none of them an interstitial, by over 0.01 eV. That was Ni in TiN, by 0.06, which can leave its site in several directions. A metal's expansion is an estimate, corrected by the finer mesh's stress and a guessed stiffness, and can differ by 0.05 Å from its relaxed structure's.", "doubts": ["Some of these results are doubtful; see the notes after them."], "segregation_energy_on_the_site_nearest_the_fault's_middle_eV": {"r2SCAN": -0.284, "PBEsol": -0.121, "RPBE": -0.156}, "agreement": "The methods agree on the sign. They span 0.163, or 87% of their mean size.", "sites": [{"height_ang": -1.15, "segregation_energy_eV": {"r2SCAN": -0.284, "PBEsol": -0.121, "RPBE": -0.156}, "r2SCAN": {"without_the_guest": {"neighbours_ang": "3 Ru at 2.618, 2 Ru at 2.673, 6 Ru at 2.704, 1 Ru at 3.219", "bader_charge_e": -0.02}, "neighbours_ang": "2 Ru at 2.607, 2 Ru at 2.618, 2 Ru at 2.668, 1 Ru at 2.675, 2 Ru at 2.726, 2 Ru at 2.737, 1 Ru at 3.178", "move_off_the_site_ang": 0.05, "bader_charge_e": 0.24, "moment_muB": 1.82, "segregation_on_the_coarser_mesh_eV": -0.25}}, {"height_ang": -3.25, "segregation_energy_eV": {"r2SCAN": 0.012, "PBEsol": 0.002, "RPBE": 0.006}, "r2SCAN": {"without_the_guest": {"neighbours_ang": "3 Ru at 2.618, 3 Ru at 2.633, 6 Ru at 2.704", "bader_charge_e": 0.02}, "neighbours_ang": "1 Ru at 2.584, 2 Ru at 2.604, 2 Ru at 2.613, 1 Ru at 2.621, 2 Ru at 2.683, 2 Ru at 2.689, 2 Ru at 2.700", "move_off_the_site_ang": 0.01, "bader_charge_e": 0.2, "moment_muB": 1.54, "segregation_on_the_coarser_mesh_eV": 0.035}}, {"height_ang": -5.37, "segregation_energy_eV": {"r2SCAN": 0.003}, "r2SCAN": {"without_the_guest": {"neighbours_ang": "3 Ru at 2.633, 3 Ru at 2.654, 6 Ru at 2.704", "bader_charge_e": 0.0}, "neighbours_ang": "2 Ru at 2.612, 1 Ru at 2.617, 3 Ru at 2.637, 4 Ru at 2.693, 2 Ru at 2.697", "move_off_the_site_ang": 0.0, "bader_charge_e": 0.19, "moment_muB": 1.57, "segregation_on_the_coarser_mesh_eV": 0.023}}, {"height_ang": -7.52, "segregation_energy_eV": {"r2SCAN": -0.03}, "r2SCAN": {"without_the_guest": {"neighbours_ang": "3 Ru at 2.643, 3 Ru at 2.654, 6 Ru at 2.704", "bader_charge_e": -0.01}, "neighbours_ang": "3 Ru at 2.628, 3 Ru at 2.639, 6 Ru at 2.695", "move_off_the_site_ang": 0.0, "bader_charge_e": 0.2, "moment_muB": 1.6, "segregation_on_the_coarser_mesh_eV": -0.023}}, {"height_ang": 9.65, "role": "the reference", "stands_at_eV": 0.0, "r2SCAN": {"without_the_guest": {"neighbours_ang": "3 Ru at 2.636, 3 Ru at 2.643, 6 Ru at 2.704", "bader_charge_e": 0.0}, "neighbours_ang": "3 Ru at 2.621, 3 Ru at 2.629, 6 Ru at 2.692", "move_off_the_site_ang": 0.0, "bader_charge_e": 0.2, "moment_muB": 1.58}}], "change_in_the_fault's_energy_for_each_percent_of_those_sites_mJ_per_m2": {"about": "It's an estimate for dilute guests spread at random, with no segregation. One part sums the energies on the 6 atomic planes of Ru nearest the fault, and is uncertain by about 4.6, from the reference alone. The other is from the fault's own stress, as each per cent changes the lattice by −0.057%, taken as alike along all axes.", "r2SCAN": -14.1, "its_parts": {"from_the_sites": -13.6, "from_the_lattice": -0.5}}, "relaxation_volume_at_the_reference_from_the_cell's_pressure_r2SCAN_ang3": -2.3, "clean_fault_r2SCAN": {"energy_mJ_per_m2": 1026, "expansion_along_the_normal_ang": 0.11, "volume_for_each_site_ang3": 13.57}, "perfect_crystal_r2SCAN": {"space_group": "P6_3/mmc (194)", "unstrained_cell_to_which_the_indices_refer": {"a_ang": 2.704, "b_ang": 2.704, "c_ang": 4.263, "alpha": 90.0, "beta": 90.0, "gamma": 120.0}, "bulk_modulus_at_fixed_shape_and_sites_GPa": 338}, "structures_r2SCAN": {"about": "The atoms are those nearest the guest, in Å from it, with z along the fault's normal.", "cell_ang": [[8.113, -4.684, 0.0], [0.0, 9.368, 0.0], [0.0, 0.874, 21.427]], "at_a_height_of_-1.15_ang": ["Co 0.000 0.000 0.000", "Ru -1.340 0.124 2.233", "Ru 1.340 0.124 2.233", "Ru -1.337 -0.742 -2.125", "Ru 1.337 -0.742 -2.125", "Ru -1.353 -2.300 -0.018", "Ru 1.353 -2.300 -0.018", "Ru 0.000 1.584 -2.156", "Ru 1.352 2.367 -0.033", "Ru -1.352 2.367 -0.033", "Ru 2.736 0.032 -0.041", "Ru -2.736 0.032 -0.041", "Ru 0.000 -2.233 2.261", "Ru 0.000 2.462 2.256", "Ru 0.000 -3.091 -2.131", "Ru 2.697 1.584 -2.134", "Ru -2.697 1.584 -2.134", "Ru -2.709 -2.219 2.269", "Ru 2.709 -2.219 2.269", "Ru 0.000 0.028 -4.252", "Ru 2.701 2.460 2.263", "Ru -2.701 2.460 2.263", "Ru 0.000 0.901 4.357", "Ru -2.702 -3.096 -2.139", "Ru 2.702 -3.096 -2.139", "Ru 0.000 -4.659 -0.036", "Ru -1.352 3.928 -2.141", "Ru -4.056 2.369 -0.038", "Ru -1.349 -1.437 4.364", "Ru 1.349 -1.437 4.364"], "at_the_reference": ["Co 0.000 0.000 0.000", "Ru 1.336 0.772 2.119", "Ru 0.000 -1.543 2.118", "Ru -1.336 0.772 2.119", "Ru 1.337 0.772 -2.128", "Ru 0.000 -1.544 -2.127", "Ru -1.337 0.772 -2.128", "Ru 1.344 2.333 0.000", "Ru 2.692 -0.002 0.000", "Ru -1.348 -2.330 0.001", "Ru 1.348 -2.330 0.001", "Ru -2.692 -0.002 0.000", "Ru -1.344 2.333 0.000", "Ru -2.703 -1.560 2.119", "Ru 2.703 -1.560 2.119", "Ru 0.000 3.121 2.119", "Ru -2.703 -1.560 -2.128", "Ru 2.703 -1.560 -2.128", "Ru 0.000 3.122 -2.129", "Ru 0.000 0.000 4.248", "Ru 0.000 0.000 -4.271", "Ru 2.705 3.123 2.120", "Ru 1.352 -3.904 2.120", "Ru -2.705 3.123 2.120", "Ru 4.056 0.781 -2.129", "Ru -1.352 -3.903 -2.129", "Ru 1.352 -3.903 -2.129", "Ru -4.056 0.781 -2.129", "Ru -2.704 3.123 -2.128", "Ru 0.000 -4.683 0.000"]}, "notes_on_the_results": {"doubts": ["The two farthest sites differ by 0.030 eV, or 11% of the largest energy near the fault, so the reference is that uncertain.", "In PBEsol the largest moments at the main sites are 0, 0.66 and 0 μB, unlike r²SCAN's, so its energies are of another magnetic state.", "In RPBE the largest moments at the main sites are 0.53, 1.25 and 0.33 μB, unlike r²SCAN's, so its energies are of another magnetic state."]}, "run_times": ["r²SCAN relaxation of the perfect crystal, in the DFT code (2 atoms): 19 s on 8 vCPUs (AMD EPYC).", "r²SCAN single points of the perfect crystal, in the DFT code (10 atoms): 38 s on 8 vCPUs (AMD EPYC).", "r²SCAN relaxations and single points along a slip, in the DFT code, 2 runs (10 atoms): 110 to 1,107 s each on 16 vCPUs (AMD EPYC).", "a search of a guest's sites and forms on the learned potential PET-MAD (120 atoms): 58 s on 16 vCPUs (AMD EPYC).", "r²SCAN runs of the wide cell without a guest, in the DFT code, 2 runs (120 atoms): 123 to 1,197 s each on 16 vCPUs (AMD EPYC).", "r²SCAN relaxation and single point of a guest at one site, in the DFT code, 5 runs (120 atoms): 1,809 to 2,039 s each on 32 vCPUs (AMD EPYC, Intel Xeon).", "PBEsol search for the perfect crystal's volume, in the DFT code (2 atoms): 7 s on 8 vCPUs (AMD EPYC).", "PBEsol single points on r²SCAN's structures, in the DFT code (120 atoms): 599 s on 32 vCPUs (AMD EPYC).", "PBEsol single points on r²SCAN's structures, in the DFT code, 2 runs (120 atoms): 1,243 to 1,613 s each on 16 vCPUs (AMD EPYC, Intel Xeon).", "RPBE search for the perfect crystal's volume, in the DFT code (2 atoms): 9 s on 8 vCPUs (AMD EPYC).", "RPBE single points on r²SCAN's structures, in the DFT code, 3 runs (120 atoms): 1,136 to 2,482 s each on 16 vCPUs (AMD EPYC)."]}